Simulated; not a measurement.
{"series": "Pairs of Hf on a site of Ga with a defect on a site of Ga in β-Ga2O3, at the charge +1", "what_changes": "the partner", "about": "These values are gathered from the members' own records, and the series may have further members that aren't given here. A pair of members is compared in the methods that have both. The methods disagree on it if two put it in opposite orders, each by more than any stated margin, and it's otherwise too close to tell if one is within that margin. Signs are counted likewise. A percentage is null where the mean size is within the margin. Agreement between methods doesn't show that they're right.", "quantities": [{"quantity": "the relaxation volume with the Fermi level tied to the conduction band's edge, in Å³", "methods_and_checks": ["Plane-wave PAW DFT, from supercells' stresses, with each method on its own lattice. Against measurements, and as a share of their mean size, HSE06 missed the volumes of 12 dopants in Si, Ge, GaAs and diamond by 20% on average, the pressure shifts of 16 levels in Si, Ge, GaAs and InP by 19%, and the traceless dipoles of 6 defects in Si and diamond by 26%, with every clear sign right. Most of those levels' shifts are largely the band's own. No other host was checked, and so no oxide or nitride."], "members": [{"member": "Be on a site of Ga", "HSE06": 8.8, "DD-r²SCAN": 9.1, "r²SCAN": 7.9}, {"member": "Ca on a site of Ga", "HSE06": 28.8, "DD-r²SCAN": 28.6, "HSEsol": 25.1}, {"member": "Fe on a site of Ga", "HSE06": 17.1, "DD-r²SCAN": 17.2, "r²SCAN": 16.7}, {"member": "Li on a site of Ga", "HSE06": 17.7, "DD-r²SCAN": 17.5, "r²SCAN": 16.6, "HSEsol": 17.1}, {"member": "Mg on a site of Ga", "HSE06": 19.3, "DD-r²SCAN": 19.2, "HSEsol": 18.6}, {"member": "Zn on a site of Ga", "HSE06": 19.3, "DD-r²SCAN": 19.1, "r²SCAN": 17.8}], "agreement": {"margin": 0.7, "all methods": {"on_each_member's_sign": {"agree": 6, "disagree": 0}, "on_each_pair's_order": {"agree": 13, "disagree": 0, "too_close_to_tell": 2}}, "DD-r²SCAN against HSE06": {"on_each_member's_sign": {"agree": 6, "disagree": 0}, "on_each_pair's_order": {"agree": 13, "disagree": 0, "too_close_to_tell": 2}, "mean_difference": -0.05, "mean_absolute_difference_as_percent_of_the_mean_size": 1.0, "mean_absolute_difference_in_changes_between_members_as_percent_of_their_mean_size": 3.2}, "r²SCAN against HSE06": {"on_each_member's_sign": {"agree": 4, "disagree": 0}, "on_each_pair's_order": {"agree": 5, "disagree": 0, "too_close_to_tell": 1}, "mean_difference": -0.975, "mean_absolute_difference_as_percent_of_the_mean_size": 6.2, "mean_absolute_difference_in_changes_between_members_as_percent_of_their_mean_size": 10.9}, "HSEsol against HSE06": {"on_each_member's_sign": {"agree": 3, "disagree": 0}, "on_each_pair's_order": {"agree": 3, "disagree": 0}, "mean_difference": -1.67, "mean_absolute_difference_as_percent_of_the_mean_size": 7.6, "mean_absolute_difference_in_changes_between_members_as_percent_of_their_mean_size": 27.9}}}]}